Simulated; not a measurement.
{"title": "Ordered monolayers of R–COOH (R = octyl) on bare α-Al₂O₃(1-102)", "method": "Plane-wave PAW DFT in VASP 6.6.1, at 0 K with no vibrations. rev-vdW-DF2 relaxed the structures, and r²SCAN+rVV10, optB88-vdW and BEEF-vdW are single points on those. The three vdW-DFs use VASP's recommended PAW datasets at 500 eV, and r²SCAN+rVV10 harder ones at 600 eV. The single points have real-space projectors, a dipole correction and on a metal a finer mesh of k-points than the relaxations. Smearing is Gaussian, of 0.15 eV on a metal and otherwise 0.03, and energies are extrapolated to none. At each density, rigid molecules with extended chains were packed from random starts, the learned potential PET-MAD-S with D3 relaxed and varied the best of those, and DFT relaxed the lowest few. The free molecule is the lowest of up to four conformers, with its chain extended. A second search on the potential began from the lowest arrangements of the heads and their protons that it had found with ethyl tails. Where a layer seemed to lie too high it had a further start, which was built from a like layer with another tail or on a like face, or came from a longer search on the potential.", "known_errors": "This kind of calculation missed our marks against measured monolayers, each of which was compared at its measured density, or else at the one with the lowest energy per molecule. For 33 layers the change of work function was off by 0.5 to 0.6 eV (69 to 87%, by the functional), mostly too negative, which is about as poor as guessing one value. Only 8 of those were measured from a clean face, and there rev-vdW-DF2 was off by 0.4 eV (56%). The tilts of 22 were off by 23° (109%), mostly too large. The thicknesses of 13 were off by 18%, and the densities of 18 by 19%, both mostly too small. The energies are unchecked. A second, harder search of 55 random layers found a packing over 0.1 eV lower for 3 of them, by up to 0.3 eV (16%). It moved their changes of work function, which depend strongly on the packing, by about 0.14 eV (12%) on average, and by up to 1.6 eV. Finer k-points moved 16 layers' energies by at most 0.02 eV (0.3% on average). The layer is a perfect crystal with at most three molecules in its cell, on a flat face. So small a cell can space the heads unevenly, which overstates a layer's crowding. A real layer has disordered chains, domains and pinholes, and may rebuild the face, as thiolates do on Cu, Ag and Au by binding adatoms. The search started from the stated form of the head, with acidic protons free to move, so another form may be lower. No barrier to forming the layer, or to its falling apart, was calculated. The energies leave out the entropy that a gas loses on binding, and any solvent, so they don't by themselves say which density forms. ", "face": {"name": "bare α-Al₂O₃(1-102)", "made": "The slab was cut from the bulk crystal, with 3 layers of five planes, of which the lowest is held. Its back is bare and relaxed. It keeps the lattice constants of r²SCAN+rVV10, and was relaxed again in each layer's own cell."}, "molecule": {"formula": "C₉H₁₈O₂", "smiles": "OC(=O)CCCCCCCC", "R": "octyl"}, "equation": "R–COOH → RCOO* + H*", "notation": "* marks what is on the face, and a negative energy is downhill from the clean face and the gas. The H* is on one of the face's anions. A tilt is from the face's normal, and the thickness runs from the clean face's highest atom to each molecule's highest, both other than H, and is averaged over the cell's molecules. The change of work function is that of the vacuum level over the face, against that under the slab. It leaves out band bending.", "layers": [{"molecules_per_nm²": 4.11, "area_per_molecule_Å²": 24.3, "molecules_in_the_cell": 1, "k_points": "4×3", "energy_of_the_equation_per_molecule_eV": {"rev-vdW-DF2": -3.57, "r²SCAN+rVV10": -3.83, "optB88-vdW": -3.98, "BEEF-vdW": -3.1}, "energy_per_area_in_rev-vdW-DF2_eV_per_nm²": -14.7, "change_of_work_function_eV": {"rev-vdW-DF2": -1.45, "r²SCAN+rVV10": -1.44, "optB88-vdW": -1.45, "BEEF-vdW": -1.36}, "tilt_of_each_tail_degrees": [46], "thickness_Å": 9.2, "gauche_bonds_within_the_cell's_tails": 0, "each_molecule's_bonds_to_the_face_Å": ["O–Al 1.91, O–Al 1.93"], "packings_relaxed_with_the_potential": 225, "DFT's_other_packings_above_it_eV_per_molecule": [0.0, 0.07]}, {"molecules_per_nm²": 2.74, "area_per_molecule_Å²": 36.5, "molecules_in_the_cell": 2, "k_points": "1×3", "energy_of_the_equation_per_molecule_eV": {"rev-vdW-DF2": -3.49, "r²SCAN+rVV10": -3.75, "optB88-vdW": -3.89, "BEEF-vdW": -3.01}, "energy_per_area_in_rev-vdW-DF2_eV_per_nm²": -9.6, "change_of_work_function_eV": {"rev-vdW-DF2": -1.03, "r²SCAN+rVV10": -1.02, "optB88-vdW": -1.03, "BEEF-vdW": -0.96}, "tilt_of_each_tail_degrees": [58, 72], "thickness_Å": 6.8, "gauche_bonds_within_the_cell's_tails": 2, "each_molecule's_bonds_to_the_face_Å": ["O–Al 1.88, O–Al 1.93", "O–Al 1.89, O–Al 1.93"], "packings_relaxed_with_the_potential": 480, "DFT's_other_packings_above_it_eV_per_molecule": [0.04, 0.04, 0.08]}], "between_the_densities": {"molecules_per_nm²_with_the_lowest_energy_per_molecule": {"rev-vdW-DF2": 4.11, "r²SCAN+rVV10": 4.11, "optB88-vdW": 4.11, "BEEF-vdW": 4.11}, "one_density_is_within_0.05_eV_of_the_lowest_in_every_method": true, "energy_of_each_added_molecule_eV": {"from 2.74 to 4.11 per nm²": {"rev-vdW-DF2": -3.7, "r²SCAN+rVV10": -4.0, "optB88-vdW": -4.2, "BEEF-vdW": -3.3}}, "note": "An added molecule's energy is a small difference between two layers, which magnifies their errors several times."}, "structure_of_one_layer": {"molecules_per_nm²": 4.11, "cell_Å": [[4.185, -2.254, 0.0], [2.429, 4.509, 0.0], [0.0, 0.0, 42.0]], "atoms_Å": ["O 1.94 0.21 1.00 held", "O 2.41 2.87 1.00 held", "Al 1.07 1.70 1.41 held", "Al 4.14 2.96 1.41 held", "O 4.37 1.15 1.92 held", "O 3.61 -1.35 1.92 held", "Al 2.88 0.31 2.69 held", "Al 6.16 1.46 2.69 held", "O 1.77 1.75 3.13 held", "O 3.79 3.58 3.13 held", "O 5.49 1.72 4.42", "O 3.47 -0.11 4.43", "Al 4.41 3.18 4.82", "Al 5.29 -0.20 4.82", "O 1.23 0.35 5.55", "O 2.91 2.35 5.54", "Al 2.17 4.02 6.26", "Al 3.03 0.64 6.26", "O 2.83 -1.29 6.62", "O 4.85 0.54 6.60", "O 2.39 0.93 7.96", "O 2.75 3.56 7.98", "Al 5.47 0.11 8.29", "Al 2.15 -1.03 8.37", "O 4.74 1.75 9.16", "O 4.00 -0.74 9.03", "Al 3.21 0.85 9.80", "Al 2.40 4.34 9.82", "O 2.22 2.41 10.22", "O 1.74 -0.24 10.05", "O 3.92 0.33 11.52", "C 3.41 -0.74 12.04", "O 3.62 -1.91 11.59", "C 2.53 -0.58 13.25", "C 2.62 0.80 13.89", "C 1.74 1.00 15.11", "C 1.91 2.40 15.70", "C 1.03 2.68 16.92", "C 1.26 4.08 17.50", "C 0.41 4.38 18.74", "C 0.67 5.77 19.31", "H 1.50 -0.79 12.89", "H 2.76 -1.39 13.97", "H 3.68 1.01 14.16", "H 2.37 1.56 13.13", "H 1.97 0.24 15.88", "H 0.68 0.83 14.84", "H 1.70 3.15 14.91", "H 2.97 2.54 15.98", "H -0.03 2.56 16.65", "H 1.23 1.92 17.70", "H 2.33 4.20 17.76", "H 1.06 4.84 16.72", "H -0.66 4.28 18.47", "H 0.60 3.61 19.51", "H 0.48 6.55 18.56", "H 1.71 5.87 19.64", "H 0.02 5.98 20.18", "H 1.48 2.27 10.87"]}, "run_times": ["rev-vdW-DF2 relaxation of a molecule in VASP, with the learned potential PET-MAD-S choosing the steps, 2 runs (29 atoms): 282 to 550 s each on 32 vCPUs (AMD EPYC, Intel Xeon).", "single points of a molecule in VASP, in rev-vdW-DF2, optB88-vdW, BEEF-vdW (29 atoms): 417 s on 32 vCPUs (AMD EPYC).", "single points of a molecule in VASP, in r²SCAN+rVV10 (29 atoms): 352 s on 32 vCPUs (AMD EPYC).", "search over packings with the learned potential PET-MAD-S and D3, 6 runs (41 to 59 atoms): 157 to 1,259 s each on 16 vCPUs (AMD EPYC, Intel Xeon).", "rev-vdW-DF2 relaxation in VASP, with the learned potential PET-MAD-S choosing the steps, 10 runs (59 to 148 atoms): 298 to 1,125 s each on 32 vCPUs (AMD EPYC, Intel Xeon).", "rev-vdW-DF2 relaxation in VASP, with the learned potential PET-MAD-S choosing the steps, 2 runs (30 atoms): 377 to 445 s each on 16 vCPUs (AMD EPYC, Intel Xeon).", "single points in VASP, in rev-vdW-DF2, optB88-vdW, BEEF-vdW, 3 runs (59 to 148 atoms): 321 to 756 s each on 32 vCPUs (AMD EPYC, Intel Xeon).", "single points in VASP, in r²SCAN+rVV10, 4 runs (30 to 148 atoms): 321 to 1,233 s each on 32 vCPUs (AMD EPYC, Intel Xeon).", "single points in VASP, in rev-vdW-DF2, with spin, 2 runs (59 to 148 atoms): 232 to 694 s each on 32 vCPUs (AMD EPYC, Intel Xeon).", "single points in VASP, in rev-vdW-DF2, optB88-vdW, BEEF-vdW (30 atoms): 699 s on 16 vCPUs (Intel Xeon).", "search over packings with the learned potential PET-MAD-S and D3, 6 runs (112 to 148 atoms): 801 to 1,205 s each on 32 vCPUs (AMD EPYC, Intel Xeon)."]}